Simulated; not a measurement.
{"series": "Adsorption of the hydrides of Ge, As, Se and Br on bare rutile SnO₂(110)", "what_changes": "the element", "about": "These values are gathered from the members' own records, and the series may have further members that aren't given here. A pair of members is compared in the methods that have both. The methods disagree on it if two put it in opposite orders, each by more than any stated margin, and it's otherwise too close to tell if one is within that margin. Signs are counted likewise. A percentage is null where the mean size is within the margin. Agreement between methods doesn't show that they're right.", "quantities": [{"quantity": "adsorption energy, in eV", "methods_and_checks": ["Plane-wave PAW DFT, with one adsorbate in a periodic slab's cell. A learned potential proposed the poses, r²SCAN+rVV10 relaxed the best, and the other functionals took its lowest structure, which they relaxed again on metals and left as it was elsewhere, so another form may be lower in them. Each value is for the lowest structure found in which the adsorbate stays whole, counted from the clean slab and the free adsorbate, and is negative for binding. A member that reacted in every start, or in effect in its lowest structure, is missing. Reactions weren't searched for and no barrier was calculated, so a member with no remark on a lower product may be only metastable too. Members can also differ in their cell, as each one's coverage shows, and unlike surfaces in their slab's thickness and in how fully they're ended."], "members": [{"member": "GeH4", "note": "0.8 per nm²; H partly bonded to the surface's Sn at 2.06 Å; the search also met a lower product of a reaction, at -2.38 eV in r²SCAN+rVV10; that product may have a partly filled band, so its energy may depend more than usual on the coverage; its class is unchecked against measurements; its own record has a doubt", "r²SCAN+rVV10": -0.66, "rev-vdW-DF2": -0.53, "RPBE-D3": -0.46, "HSE06-D3": -0.72, "ωB97M-V": -0.68}, {"member": "AsH3", "note": "0.8 per nm²; As bonded to the surface's Sn at 2.76 Å; the search also met a lower product of a reaction, at -1.82 eV in r²SCAN+rVV10; that product may have a partly filled band, so its energy may depend more than usual on the coverage; its class is unchecked against measurements; its own record has a doubt", "r²SCAN+rVV10": -1.13, "rev-vdW-DF2": -0.92, "RPBE-D3": -0.88, "HSE06-D3": -1.26, "ωB97M-V": -1.17}], "agreement": {"margin": 0.05, "all methods": {"on_each_member's_sign": {"agree": 2, "disagree": 0}, "on_each_pair's_order": {"agree": 1, "disagree": 0}}, "rev-vdW-DF2 against r²SCAN+rVV10": {"on_each_member's_sign": {"agree": 2, "disagree": 0}, "on_each_pair's_order": {"agree": 1, "disagree": 0}, "mean_difference": 0.17, "mean_absolute_difference_as_percent_of_the_mean_size": 19.0, "mean_absolute_difference_in_changes_between_members_as_percent_of_their_mean_size": 17.0}, "RPBE-D3 against r²SCAN+rVV10": {"on_each_member's_sign": {"agree": 2, "disagree": 0}, "on_each_pair's_order": {"agree": 1, "disagree": 0}, "mean_difference": 0.225, "mean_absolute_difference_as_percent_of_the_mean_size": 25.1, "mean_absolute_difference_in_changes_between_members_as_percent_of_their_mean_size": 10.6}, "HSE06-D3 against r²SCAN+rVV10": {"on_each_member's_sign": {"agree": 2, "disagree": 0}, "on_each_pair's_order": {"agree": 1, "disagree": 0}, "mean_difference": -0.095, "mean_absolute_difference_as_percent_of_the_mean_size": 10.6, "mean_absolute_difference_in_changes_between_members_as_percent_of_their_mean_size": 14.9}, "ωB97M-V against r²SCAN+rVV10": {"on_each_member's_sign": {"agree": 2, "disagree": 0}, "on_each_pair's_order": {"agree": 1, "disagree": 0}, "mean_difference": -0.03, "mean_absolute_difference_as_percent_of_the_mean_size": 3.4, "mean_absolute_difference_in_changes_between_members_as_percent_of_their_mean_size": 4.3}}}]}